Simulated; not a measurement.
{"material": "amorphous Si₅₅Ta₄₅ oxynitride with 18% N", "family": "silicate, aluminate and oxynitride glasses", "design": {"Al": 0, "Mg": 0, "Sr": 0, "La": 0, "Y": 0, "Sc": 0, "Ta": 45, "Ti": 0, "nitrogen": 18}, "nominal_atomic_percent": {"Si": 18.08, "Ta": 14.8, "O": 55.04, "N": 12.08}, "method": "One small cell of this glass, which a learned potential quenched from the melt. r²SCAN in the DFT code relaxed the atoms without spin, in a cell whose volume the potential had set, and HSE06 was run on the result. A gap lies between a cell's highest filled and lowest empty levels at Γ, so tail and defect states count. The formation energy is from the elements' crystals and O₂ and N₂ molecules, with no correction. The quench is many orders of magnitude faster than any real melt's, and the glass has no hydrogen or pores, so a deposited film may be denser or lighter. This composition may crystallise, unmix or lose nitrogen when it is really melted.", "check_against_measurements": "None of these values has been checked against measurements.", "atoms_in_the_cell": {"N": 10, "O": 45, "Si": 15, "Ta": 12}, "shows_crystalline_order": false, "formation_energy_ev_per_atom": -2.514, "r2scan_gap_ev": 2.716, "hse06_gap_ev": 3.568, "relaxation": {"converged": true, "steps": 10, "energy_change_ev": -0.445, "largest_force_left_ev_per_angstrom": 0.035}, "structure_from_the_learned_potential": {"cubic_cell_side_angstrom": 10.743, "positions_angstrom": {"N": [[3.268, 6.058, 7.051], [7.317, 10.633, 7.41], [2.576, 8.186, 3.041], [6.789, 2.418, 8.455], [3.579, 6.304, 1.624], [5.78, 8.027, 6.474], [1.136, 6.971, 10.59], [5.84, 0.57, 9.92], [8.182, 8.308, 2.967], [8.447, 0.088, 4.621]], "O": [[4.157, 6.465, 4.356], [8.594, 0.448, 9.76], [7.157, 7.987, 8.937], [10.608, 1.964, 10.374], [9.342, 6.194, 4.296], [8.867, 5.848, 1.746], [3.071, 10.293, 4.702], [0.496, 9.65, 4.233], [1.675, 1.146, 6.651], [10.578, 7.807, 2.462], [8.783, 5.086, 6.427], [9.589, 10.736, 1.782], [8.645, 3.475, 0.567], [7.801, 2.819, 5.958], [4.593, 1.07, 7.179], [6.432, 4.797, 1.356], [3.627, 3.421, 7.885], [0.23, 4.474, 10.676], [2.599, 9.234, 9.847], [9.346, 3.566, 8.72], [1.032, 5.369, 2.636], [4.04, 3.626, 2.032], [7.563, 5.456, 9.326], [6.637, 9.896, 1.384], [5.455, 8.006, 2.694], [1.314, 7.797, 8.078], [2.938, 5.03, 9.919], [3.137, 1.135, 9.709], [2.198, 8.17, 5.698], [6.189, 4.882, 6.848], [8.924, 7.762, 6.462], [4.852, 3.388, 10.228], [5.824, 3.68, 4.25], [0.475, 6.302, 6.155], [3.263, 2.314, 4.389], [6.686, 6.121, 4.675], [8.175, 3.861, 3.161], [7.12, 7.427, 0.651], [5.682, 1.493, 1.875], [10.698, 9.332, 9.749], [5.258, 6.246, 10.036], [4.029, 10.462, 0.971], [1.265, 5.011, 8.339], [1.371, 0.129, 0.694], [5.637, 1.029, 4.623]], "Si": [[1.287, 5.412, 9.938], [4.042, 7.275, 2.946], [2.781, 10.625, 10.687], [6.776, 6.765, 9.956], [8.002, 4.479, 1.647], [9.24, 6.96, 2.834], [1.258, 8.346, 9.578], [9.87, 3.383, 10.242], [6.821, 8.394, 1.923], [2.919, 4.821, 8.183], [5.579, 0.234, 0.822], [9.646, 6.4, 5.901], [1.834, 7.03, 6.752], [2.037, 9.076, 4.377], [7.222, 0.792, 8.945]], "Ta": [[1.569, 6.828, 1.87], [3.213, 1.054, 5.841], [4.661, 2.028, 8.944], [10.257, 0.167, 0.015], [5.105, 6.33, 5.989], [7.496, 4.474, 4.818], [9.496, 9.787, 3.417], [7.194, 0.987, 5.693], [7.357, 8.648, 7.216], [4.812, 2.474, 3.282], [4.629, 4.928, 0.642], [7.646, 4.072, 7.985]]}}, "structure_relaxed_by_dft": {"cubic_cell_side_angstrom": 10.743, "positions_angstrom": {"N": [[3.285, 6.096, 7.045], [7.273, 10.597, 7.466], [2.595, 8.198, 3.046], [6.744, 2.38, 8.425], [3.57, 6.314, 1.595], [5.777, 8.049, 6.443], [1.092, 6.944, 10.564], [5.792, 0.62, 9.998], [8.216, 8.283, 2.917], [8.443, 0.044, 4.674]], "O": [[4.225, 6.479, 4.344], [8.532, 0.413, 9.837], [7.232, 7.911, 8.869], [10.631, 1.896, 10.314], [9.356, 6.143, 4.238], [8.925, 5.85, 1.659], [3.013, 10.339, 4.689], [0.466, 9.613, 4.253], [1.568, 1.283, 6.528], [10.623, 7.81, 2.492], [8.798, 5.132, 6.4], [9.564, 10.738, 1.845], [8.675, 3.446, 0.52], [7.865, 2.888, 5.989], [4.359, 0.993, 7.318], [6.486, 4.828, 1.278], [3.612, 3.436, 7.878], [0.259, 4.4, 10.593], [2.549, 9.207, 9.902], [9.317, 3.487, 8.677], [1.039, 5.339, 2.457], [4.184, 3.735, 2.129], [7.598, 5.399, 9.319], [6.661, 9.896, 1.363], [5.477, 7.991, 2.647], [1.28, 7.844, 8.058], [2.937, 5.073, 9.897], [3.097, 1.109, 9.826], [2.227, 8.196, 5.712], [6.171, 4.958, 6.923], [8.909, 7.805, 6.338], [4.74, 3.367, 10.287], [5.923, 3.715, 4.336], [0.474, 6.374, 6.104], [3.328, 2.39, 4.428], [6.743, 6.116, 4.704], [8.215, 3.88, 3.091], [7.162, 7.444, 0.589], [5.593, 1.403, 2.016], [10.651, 9.315, 9.803], [5.289, 6.253, 10.006], [4.004, 10.367, 1.026], [1.265, 5.036, 8.285], [1.313, 0.056, 0.744], [5.739, 1.128, 4.861]], "Si": [[1.274, 5.404, 9.891], [4.044, 7.287, 2.916], [2.747, 10.568, 0.028], [6.82, 6.712, 9.924], [8.043, 4.486, 1.578], [9.285, 6.942, 2.777], [1.218, 8.337, 9.577], [9.887, 3.321, 10.182], [6.835, 8.383, 1.882], [2.922, 4.843, 8.156], [5.53, 0.212, 0.89], [9.649, 6.424, 5.853], [1.834, 7.056, 6.755], [2.037, 9.079, 4.374], [7.169, 0.774, 9.011]], "Ta": [[1.572, 6.857, 1.821], [3.139, 1.087, 5.842], [4.551, 1.986, 8.983], [10.22, 0.141, 0.065], [5.115, 6.351, 5.99], [7.609, 4.526, 4.758], [9.477, 9.769, 3.457], [7.289, 1.029, 5.811], [7.369, 8.636, 7.187], [4.853, 2.551, 3.357], [4.637, 4.96, 0.608], [7.628, 4.007, 7.928]]}}, "run_times": ["a learned potential's quench at 7 K/ps in LAMMPS, 4 melts to a run, 4 runs (401 to 402 atoms): 3,228 to 3,388 s each on 4 vCPUs (AMD EPYC).", "a learned potential's quench of 6 small cells in LAMMPS (82 atoms): 181 s on 4 vCPUs (AMD EPYC).", "r²SCAN relaxation, 6 runs (82 atoms): 61 to 123 s each on 16 vCPUs (AMD EPYC, Intel Xeon).", "r²SCAN single point, 6 runs (82 atoms): 7 to 10 s each on 16 vCPUs (AMD EPYC, Intel Xeon).", "HSE06 single point, 6 runs (82 atoms): 21 to 37 s each on 16 vCPUs (Intel Xeon)."]}